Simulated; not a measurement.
{"formula": "K4RaCl6", "space_group": "Cmcm", "property": "Bader charges", "method": {"name": "r²SCAN+rVV10, with Bader's analysis of the density", "program": "our DFT code", "known_error": "In our tests on over 100 crystals, our DFT code's and VASP's mean charges of an element differed by 0.01 e in the median, and by about 0.3 e at most, in perchlorates, where our DFT code's match a calculation with all the electrons."}, "notes": ["A Bader charge is not an oxidation state: in a salt it's usually smaller, and in an alloy it also counts how the atoms share the space.", "Our own script averages the atoms' charges, and gives any maximum of the density on a bond between two like atoms of a non-metal or metalloid to those atoms.", "The values leave out spin–orbit coupling.", "The remaining notes are on the crystal's structure and ground state.", "Nearly all the compounds of Ra from which the hull is built are copies of like elements' compounds, so a missing competing phase is likelier than usual.", "The gap of a halide in r²SCAN+rVV10 is typically 25 to 35% too narrow, by our tests."], "structure": {"cell": {"a": 4.427, "b": 14.465, "c": 21.592}, "sites": [["K", "8f", 0, 0.09, 0.1287], ["K", "8f", 0, 0.3592, 0.0393], ["Ra", "4c", 0, 0.8381, 0.25], ["Cl", "4a", 0, 0, 0], ["Cl", "4c", 0, 0.1869, 0.25], ["Cl", "8f", 0, 0.2664, 0.5948], ["Cl", "8f", 0, 0.446, 0.167]], "relaxed_in": "r²SCAN+rVV10", "starting_structure": "a guess, made by putting other elements into another crystal's structure, with its cell estimated from like compounds, by learned potentials and a fit to DFT's volumes"}, "values": {"mean_charges_e": {"K": 0.85, "Ra": 1.65, "Cl": -0.84}, "mean_basin_volumes_Å3": {"K": 21.2, "Ra": 31.4, "Cl": 38.0}}, "ground_state": {"method": "r²SCAN+rVV10", "program": "our DFT code", "energy_above_hull_meV_per_atom": 34, "magnetic_order": "none"}, "run_times": {"this_property": ["Our DFT code, r²SCAN+rVV10 single point with Bader charges (22 atoms, 54 k-points): 14 s on 16 vCPUs (AMD EPYC)."]}}